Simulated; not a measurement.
{"property": "ideal tensile strength", "host": "CoSi", "host_structure": "B20", "load": "tension along [1 1 0]", "series": ["Ideal strengths of B20 CoSi", "The ideal strength of B20 crystals in tension along [1 1 0]"], "definition": "The crystal is stretched along [1 1 0], which is z, with its atoms and the other five stresses relaxed. The x axis is along [0 0 1]. The ideal strength is the first peak of the true stress against the engineering strain, along a path that keeps the cell's periodicity and the symmetry that the load leaves. It is an upper bound for a crystal with no defects, and real ones usually fail far below it.", "method": "r²SCAN, PBEsol and RPBE each relaxed the crystal and followed its own path, in VASP 6.6.1 (a patched build), in a cell of 8 atoms with 1,024 k-points and Methfessel–Paxton smearing of 0.2 eV. All values are from plane waves to 600 eV and the PAW datasets Co_sv_GW and Si. Stresses were corrected for the basis's Pulay stress. An optimiser of ours relaxed whatever the load's symmetry leaves free, until what was left should change the stress by about 1% or 0.02 GPa, though a point, even the peak, can be some 6% high where the crystal is about to give way. The highest point was then nudged, within that symmetry, and relaxed again more tightly. A fall of under 2% or 0.12 GPa isn't counted as a peak. The peak is the highest calculated point, so its strain can be off by half a step, and its stress can be about 2% low. The runs had no spin, and at the highest stress a start from parallel moments found no lower state. r²SCAN's path was tested near its highest stress, and further back if it was unstable there. The test took the phonons by finite displacements (Phonopy), at Γ alone, and long waves in every direction from the elastic constants under that stress. It misses instabilities at other wavevectors, and any that has healed by that strain. Wavevectors are in the conventional cell's reciprocal vectors. There is no spin–orbit coupling, zero-point motion or temperature.", "known_errors": "On the cases calculated so far, the main method missed its check against published measurements, most of them taken from abstracts or at second hand: the limit in tension should be at least the strength of the best whiskers, nanowires and sheets, and was 2.4 times that at the median of 31 axes. But it was over 10% below in 5, mostly fcc metals along [1 1 0], whose measurements are themselves doubtful. Over all, the order was right in 84% of the pairs whose measurements differ by over 30%. In a sample of cases, a finer k-mesh with less smearing moved most peaks by under 1%, but several metals' by up to 7%. Where a curve pauses, the mesh can also decide whether that pause counts as the first peak, and so change the value severalfold. Single points in a second code, our DFT code, on the same structures gave most peak stresses within 2%, and all over 1 GPa within 6%. A metal's first slope is less certain than its peak. ", "peak_stress_GPa": {"r2SCAN": 26.5, "PBEsol": 25.9, "RPBE": 22.8}, "agreement": "The methods span 3.7 GPa, or 15% of their mean size.", "strain_at_the_peak_percent": {"r2SCAN": 13.2, "PBEsol": 14.1, "RPBE": 13.5}, "how_the_path_ends": {"r2SCAN, PBEsol and RPBE": "The stress passes through a smooth peak."}, "earlier_instability": "In r²SCAN no tested phonon or long wave is clearly unstable at a strain of 12.5%, where the stress is 99% of its highest.", "peak_stress_over_modulus_under_this_load_r2SCAN": 0.078, "unstrained_crystal": {"space_group": "P2_13 (198)", "conventional_cell_to_which_the_indices_refer": {"r2SCAN": {"a_ang": 4.38}, "PBEsol": {"a_ang": 4.388}, "RPBE": {"a_ang": 4.455}}, "modulus_under_this_load_from_the_elastic_constants_r2SCAN_GPa": 341, "the_same_from_a_parabola_through_the_path's_first_three_points_r2SCAN_GPa": 342, "structure_r2SCAN": {"cell_ang": [[0.0, 3.097, 3.097], [0.0, -3.097, 3.097], [4.38, 0.0, 0.0]], "atoms_ang": ["Co 0.638 0.000 0.903", "Co 2.829 -1.549 3.743", "Co 1.552 0.646 4.646", "Co 3.742 0.903 3.097", "Si 3.695 0.000 5.226", "Si 1.505 1.549 2.517", "Si 2.875 -0.580 1.549", "Si 0.685 -0.969 3.097"]}}, "path_r2SCAN": {"columns": ["strain_percent", "stress_GPa", "energy_meV_per_atom", "volume_change_percent", "strain_along_x_percent", "strain_along_y_percent", "the_Co–Co_bond_that_stretches_most_ang"], "rows": ["0.0 | -0.03 | 0.0 | 0.0 | 0.0 | 0.0 | 2.695", "1.0 | 3.28 | 1.0 | 0.5 | -0.3 | -0.2 | 2.719", "2.5 | 7.82 | 6.3 | 1.2 | -0.7 | -0.6 | 2.756", "5.0 | 14.4 | 24.1 | 2.4 | -1.3 | -1.2 | 2.819", "7.5 | 19.6 | 51.1 | 3.6 | -1.9 | -1.7 | 2.886", "10.0 | 23.7 | 85.2 | 4.8 | -2.5 | -2.3 | 2.959", "12.5 | 26.3 | 124.2 | 5.8 | -3.0 | -3.1 | 3.059", "13.2 | 26.5 | 135.5 | 6.0 | -3.1 | -3.4 | 3.094", "15.0 | 25.5 | 164.3 | 6.2 | -3.4 | -4.4 | 3.222"]}, "tests_of_stability_r2SCAN": {"columns": ["strain_percent", "lowest_phonon", "stiffness_of_the_softest_long_wave_GPa"], "rows": ["12.5 | 3.36 THz at Γ | 22.5"]}, "path_PBEsol_strain_percent_and_stress_GPa": "0.0 -0.01; 1.0 3.12; 2.5 7.49; 5.0 13.8; 7.5 18.8; 10.0 22.9; 12.5 25.6; 13.2 25.9; 14.1 25.9; 14.5 25.8; 15.0 24.7", "path_RPBE_strain_percent_and_stress_GPa": "0.0 -0.05; 1.0 2.78; 2.5 6.6; 5.0 12.0; 7.5 16.5; 10.0 20.0; 12.5 22.5; 13.5 22.8; 15.0 22.2", "at_the_highest_stress_r2SCAN": {"space_group": "P2_1 (4)", "stresses_xx_yy_zz_yz_xz_xy_GPa_tension_positive": [0.0, 0.01, 26.5, 0.01, 0.0, 0.0], "bonds_in_the_cell_with_their_lengths_unstrained_and_here_ang": ["2 Co–Co: 2.69 to 3.09", "2 Si–Si: 2.71 to 3.08", "2 Co–Si: 2.29 to 2.50", "2 Co–Si: 2.31 to 2.52", "2 Co–Si: 2.40 to 2.59", "2 Co–Co: 2.69 to 2.90", "2 Si–Si: 2.71 to 2.92", "15 more sets", "2 Si–Si: 2.71 to 2.62", "2 Co–Co: 2.69 to 2.60", "2 Si–Si: 2.71 to 2.61"], "structure": {"cell_ang": [[0.0, 2.993, 3.459], [0.0, -2.993, 3.553], [4.244, 0.0, 0.0]], "atoms_ang": ["Co 0.595 -0.028 1.068", "Co 2.717 -1.469 4.215", "Co 1.506 0.623 5.196", "Co 3.628 0.874 3.546", "Si 3.608 -0.017 5.903", "Si 1.486 1.514 2.839", "Si 2.779 -0.513 1.812", "Si 0.657 -0.983 3.470"]}}, "run_times": ["r²SCAN relaxation of the crystal, in VASP (8 atoms): 1,142 s on 32 vCPUs (AMD EPYC).", "r²SCAN relaxations along the path, in VASP, 3 runs (8 atoms): 739 to 1,392 s each on 32 vCPUs (AMD EPYC, Intel Xeon).", "r²SCAN single point at the peak, and a trial of moments, in VASP (8 atoms): 1,016 s on 32 vCPUs (AMD EPYC).", "r²SCAN phonons and stiffness of the unstrained crystal, in VASP (32 atoms): 4,836 s on 32 vCPUs (AMD EPYC).", "r²SCAN phonons and stiffness of the strained crystal, in VASP (8 atoms): 5,056 s on 32 vCPUs (AMD EPYC).", "PBEsol relaxation of the crystal, in VASP (8 atoms): 95 s on 32 vCPUs (AMD EPYC).", "PBEsol relaxations along the path, in VASP, 2 runs (8 atoms): 916 to 1,226 s each on 32 vCPUs (AMD EPYC).", "RPBE relaxation of the crystal, in VASP (8 atoms): 142 s on 32 vCPUs (Intel Xeon).", "RPBE relaxations along the path, in VASP, 2 runs (8 atoms): 283 to 1,534 s each on 32 vCPUs (Intel Xeon)."]}